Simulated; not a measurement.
{"series": "Thermal ALD on CoSi₂(110) with Si2Cl6 and then H2", "what_changes": "the metal's precursor", "about": "These values are gathered from the members' own records, and the series may have further members that aren't given here. A pair of members is compared in the methods that have both. The methods disagree on it if two put it in opposite orders, each by more than any stated margin, and it's otherwise too close to tell if one is within that margin. Signs are counted likewise. A percentage is null where the mean size is within the margin. Agreement between methods doesn't show that they're right.", "quantities": [{"quantity": "the lowest temperature at which the film grows, limited or not, in K", "methods_and_checks": ["Our own mean-field simulations of thermal ALD on one face of the film, every 25 °C from 50 to 650 °C, with rate constants from plane-wave DFT: rev-vdW-DF2's structures and vibrations, and each functional's single points. Doses are 10 Pa of the precursor for 2 s and 100 Pa of each co-reactant for 10 s. optB88-vdW is close kin to rev-vdW-DF2, and RPBE has no dispersion, which can give a molecule a false barrier to landing. The model has only the film's own surface and buries free carbon only where a quantity says so, so it can miss the decomposition that ends a real window. It assumes that by-products never return, so that an uphill cycle can run, that a dose of Si or B limits itself, and that just one layer of a compound film can react in a cycle, and mixes freely. It also assumes that H and a co-reactant's own species don't crowd the precursor's, though in DFT's layers they do. Many windows rest on that, so a note gives rev-vdW-DF2's value with shared crowding where it differs. Each cycle has its own list of steps, whose choice can change a carbon-bearing precursor's growth hundreds of times, and decide whether there is any. A full layer can jam, since a step's products need their whole size in it, which can give a false lack of growth. Growth can be very sensitive to those sizes: making one residue 7% smaller cut one cycle's a hundredfold, and giving fragments that differ only in H their own sizes, in place of one, moved some onsets by over 200 K, in several functionals alike. Growth counts as the film's where it's near its composition, the precursor doesn't go on depositing with its residues, and no one foreign solid stays favoured, with over one atom a nm² of its foreign elements on the face, through all the doses (in unlimited growth, the precursor's) of the last cycle, or of most of the last ones where they swing. One usually is after some dose, so a real film may be impure. Growth doesn't count as self-limited where a longer dose of the precursor, or of a co-reactant with Al or Zn, was found to raise the deposit steeply, to several layers. All four functionals put every checked deposition from a halide, a carbonyl or RuO4 too far uphill, by about half of its enthalpy's mean size, so a lack of growth, or etching, may be false even where they agree. This model missed our pass mark against published processes (70% of each outcome right, and temperatures within 50 K, better than guessing their median and 75% in order). So did an earlier version, whose cases guided its changes. It ran at its own doses, on flat faces, and is fitted to no case, but wasn't built blind to any. Growth counted, self-limited or not, at any temperature that the paper tried, unless one foreign solid stayed favoured. The figures are rev-vdW-DF2's. Its new cases are too few for a pass. Of 6 processes that grew the metal, it grew it in 3, but all of those are just old cases with one more dose. In 6 that grew an oxide or a nitride, it grew no metal, but nothing else either. For 7 precursors, its temperatures of decomposition were a mean 219 K from the published ones (42% of the absolute temperature; +162 K with its sign), or 120 K (23%; +40 K) if their carbon can become graphite, against 85 K for guessing their median. Many of the published ones are only upper bounds, and one is disputed. On the old cases, which are no test of the changes, it grew the metal in 19 of the 24 that did (RPBE in 4, and rev-vdW-DF2 in 2 if every adsorbate crowds every other), and wrongly in 3 of the 11 that didn't. It was off by 78 K (16%; +58 K) in 18 lowest reported temperatures of growth, against 47 K for guessing, and by 267 K (50%; +255 K) in 8 of decomposition, or 126 K (24%; +37 K) with graphite, against 86 K. Temperatures outside 50 to 650 °C count as those ends, and without graphite 9 of the 15 precursors didn't decompose below 650 °C. Most of the processes that grew the metal burn the ligands of Ru, Rh or Ir, and none confirms the model's growth from a chloride, or of a silicide or an aluminide. The model also missed our pass mark on published processes for Co, Cu, Ni, Pt, W and four nitrides, with no silicide or aluminide among them. They were listed beforehand, but the model was then changed after runs on closely related cycles, and a few weren't calculated. In rev-vdW-DF2 it grew the metal in 13 of 15 that did (7 if every adsorbate crowds every other, and 4 in RPBE), though two of those were only a Cu precursor's own decomposition. The count stayed at 13 until more of nitrogen's steps were added, which made it 14, but that came after these results had been seen, so the gain is no test. It grew the metal in just 2 of 12 more that had been set aside as poorer tests. It grew a conducting nitride in 2 of 10 that did, and only from 450 °C. Of 28 that gave an oxide, another nitride or nothing, it wrongly grew the conductor in 11 (4 with that crowding), and nothing in 14. With O₂ or O₃ as the only co-reactant, all 12 processes of Co, Cu, Ni and W really gave oxides, but it gave the metal in 7. It was off by a mean 122 K (23% of the absolute temperature; +89 K with its sign) in 11 lowest reported temperatures of growth, most of all on the nitrides, against 79 K for guessing their median. In 11 temperatures of decomposition, many only bounds and none on Cu or Ni, it was off by 264 K (51%; +264 K), or 135 K (26%; +84 K) with graphite, against 66 K. Those figures count as 650 °C the 2 that didn't grow below that, and the 7 that didn't decompose (1 with graphite)."], "members": [{"member": "Co(CH2CHCH2)(CO)3", "note": "None up to 923 K in rev-vdW-DF2, r²SCAN+rVV10, optB88-vdW and RPBE. How much of it would form wasn't calculated. The precursor's carbon has no sink in the model's main runs, so any that stays shuts the face, and limits the growth by assumption. A lack of deposition by the precursor alone, or a window's upper end, is therefore no sign that it's stable. In the other limit, if its carbon can also become graphite with no barrier, which may be too easy, the precursor alone first goes on depositing at 475 °C in rev-vdW-DF2. Only bare C atoms and chains become graphite, so any other fragments can jam the face, and delay that by over 100 K."}, {"member": "Co(CO)3(NO)", "note": "None up to 923 K in rev-vdW-DF2, r²SCAN+rVV10, optB88-vdW and RPBE. How much of it would form wasn't calculated. The precursor's carbon has no sink in the model's main runs, so any that stays shuts the face, and limits the growth by assumption. A lack of deposition by the precursor alone, or a window's upper end, is therefore no sign that it's stable. In the other limit, if its carbon can also become graphite with no barrier, which may be too easy, the precursor alone still stops up to 650 °C in rev-vdW-DF2. Other residues, or fragments that don't reach bare C, can still shut the face, so that is no sign of stability either. Near or below the simulated amounts of N* and O*, DFT's layers rebuild the face or react, so their saturation is unsure, and a real face may go on reacting."}, {"member": "Co(EtCp)2", "note": "None up to 923 K in rev-vdW-DF2, optB88-vdW and RPBE. The cycles already deposit from 698 K in rev-vdW-DF2 (solid C) and 698 K in r²SCAN+rVV10 (solid SiC), and only the favouring of that solid keeps this from counting. How much of it would form wasn't calculated. Any metal from the precursor by itself grows at this compound face's rates, though it would soon cover the face, so such growth may be false. The precursor's carbon has no sink in the model's main runs, so any that stays shuts the face, and limits the growth by assumption. A lack of deposition by the precursor alone, or a window's upper end, is therefore no sign that it's stable. In the other limit, if its carbon can also become graphite with no barrier, which may be too easy, the precursor alone first goes on depositing at 400 °C in rev-vdW-DF2. Only bare C atoms and chains become graphite, so any other fragments can jam the face, and delay that by over 100 K.", "r²SCAN+rVV10": 773.0}, {"member": "Co(Me-amd)2", "note": "None up to 923 K in rev-vdW-DF2, r²SCAN+rVV10, optB88-vdW and RPBE. The precursor's carbon has no sink in the model's main runs, so any that stays shuts the face, and limits the growth by assumption. A lack of deposition by the precursor alone, or a window's upper end, is therefore no sign that it's stable. In the other limit, if its carbon can also become graphite with no barrier, which may be too easy, the precursor alone first goes on depositing at 350 °C in rev-vdW-DF2. Only bare C atoms and chains become graphite, so any other fragments can jam the face, and delay that by over 100 K. Each functional takes free Co(Me-amd)2 at its own lowest spin, with 1 unpaired electron in rev-vdW-DF2, but 3 in r²SCAN+rVV10. On the face they all began from rev-vdW-DF2's spin, so one that favours another may bind it too weakly, by up to several tenths of an eV."}, {"member": "Co(acac)2", "note": "None up to 923 K in rev-vdW-DF2, r²SCAN+rVV10, optB88-vdW and RPBE. The precursor's carbon has no sink in the model's main runs, so any that stays shuts the face, and limits the growth by assumption. A lack of deposition by the precursor alone, or a window's upper end, is therefore no sign that it's stable. In the other limit, if its carbon can also become graphite with no barrier, which may be too easy, the precursor alone still stops up to 650 °C in rev-vdW-DF2. Other residues, or fragments that don't reach bare C, can still shut the face, so that is no sign of stability either. Each functional takes free Co(acac)2 at its own lowest spin, with 1 unpaired electron in rev-vdW-DF2, but 3 in r²SCAN+rVV10. On the face they all began from rev-vdW-DF2's spin, so one that favours another may bind it too weakly, by up to several tenths of an eV. Near or below the simulated amounts of O*, DFT's layers rebuild the face or react, so their saturation is unsure, and a real face may go on reacting."}, {"member": "Co(acac)3", "note": "None up to 923 K in rev-vdW-DF2, r²SCAN+rVV10, optB88-vdW and RPBE. The precursor's carbon has no sink in the model's main runs, so any that stays shuts the face, and limits the growth by assumption. A lack of deposition by the precursor alone, or a window's upper end, is therefore no sign that it's stable. In the other limit, if its carbon can also become graphite with no barrier, which may be too easy, the precursor alone still stops up to 650 °C in rev-vdW-DF2. Other residues, or fragments that don't reach bare C, can still shut the face, so that is no sign of stability either. Near or below the simulated amounts of O*, DFT's layers rebuild the face or react, so their saturation is unsure, and a real face may go on reacting."}, {"member": "Co(iPr-amd)2", "note": "None up to 923 K in optB88-vdW and RPBE. With shared crowding, none. How much of it would form wasn't calculated. As the precursor lands, a ligand already lets go of much of its hold on the metal, so its binding includes that, and its first barriers aren't those of the whole molecule. Whether a search finds such a form is partly chance, and can make similar precursors' binding differ by over 2 eV. The precursor's carbon has no sink in the model's main runs, so any that stays shuts the face, and limits the growth by assumption. A lack of deposition by the precursor alone, or a window's upper end, is therefore no sign that it's stable. In the other limit, if its carbon can also become graphite with no barrier, which may be too easy, the precursor alone first goes on depositing at 375 °C in rev-vdW-DF2. Only bare C atoms and chains become graphite, so any other fragments can jam the face, and delay that by over 100 K. Each functional takes free Co(iPr-amd)2 at its own lowest spin, with 1 unpaired electron in rev-vdW-DF2, but 3 in r²SCAN+rVV10 and 3 in RPBE. On the face they all began from rev-vdW-DF2's spin, so one that favours another may bind it too weakly, by up to several tenths of an eV. At 350 °C in optB88-vdW the cycles don't settle, but swing, and their mean is given. Such swings need the model's uniform layer, and may not be real.", "rev-vdW-DF2": 698.0, "r²SCAN+rVV10": 773.0}, {"member": "Co(iPr-dad)2", "note": "None up to 923 K in rev-vdW-DF2, optB88-vdW and RPBE. The cycles already deposit from 698 K in rev-vdW-DF2 (solid C) and 698 K in r²SCAN+rVV10 (solid SiC), and only the favouring of that solid keeps this from counting. How much of it would form wasn't calculated. The precursor's carbon has no sink in the model's main runs, so any that stays shuts the face, and limits the growth by assumption. A lack of deposition by the precursor alone, or a window's upper end, is therefore no sign that it's stable. In the other limit, if its carbon can also become graphite with no barrier, which may be too easy, the precursor alone first goes on depositing at 500 °C in rev-vdW-DF2. Only bare C atoms and chains become graphite, so any other fragments can jam the face, and delay that by over 100 K.", "r²SCAN+rVV10": 773.0}, {"member": "Co(tmeda)Cl2", "note": "None up to 923 K in rev-vdW-DF2, r²SCAN+rVV10, optB88-vdW and RPBE. Any metal from the precursor by itself grows at this compound face's rates, though it would soon cover the face, so such growth may be false. The precursor's carbon has no sink in the model's main runs, so any that stays shuts the face, and limits the growth by assumption. A lack of deposition by the precursor alone, or a window's upper end, is therefore no sign that it's stable. In the other limit, if its carbon can also become graphite with no barrier, which may be too easy, the precursor alone first goes on depositing at 400 °C in rev-vdW-DF2. Only bare C atoms and chains become graphite, so any other fragments can jam the face, and delay that by over 100 K."}, {"member": "Co2(CO)8", "note": "None up to 923 K in rev-vdW-DF2, r²SCAN+rVV10, optB88-vdW and RPBE. Any metal from the precursor by itself grows at this compound face's rates, though it would soon cover the face, so such growth may be false. The precursor's carbon has no sink in the model's main runs, so any that stays shuts the face, and limits the growth by assumption. A lack of deposition by the precursor alone, or a window's upper end, is therefore no sign that it's stable. In the other limit, if its carbon can also become graphite with no barrier, which may be too easy, the precursor alone first goes on depositing at 225 °C in rev-vdW-DF2. Only bare C atoms and chains become graphite, so any other fragments can jam the face, and delay that by over 100 K."}, {"member": "CoCl2", "note": "None up to 923 K in rev-vdW-DF2, r²SCAN+rVV10, optB88-vdW and RPBE. For this halide the functionals may err downhill. rev-vdW-DF2's enthalpy of 1/2 [CoCl2]2(g) → Co(s) + Cl2(g) at 25 °C is 0.99 eV, 40% under ωB97M-V's 1.66 (which uses the metal's measured sublimation), and optB88-vdW's is near it. So their growth, above all by the precursor alone, may be false or begin too cold. Any metal from the precursor by itself grows at this compound face's rates, though it would soon cover the face, so such growth may be false. In rev-vdW-DF2 CoCl2's dose is over 10,000 times its vapour pressure at 50 to 225 °C, so it would probably just condense there. The model doesn't let it, so any growth there may be false. In rev-vdW-DF2 at 275 to 400 °C a dose converts or removes nearly all of the main solid in the one layer within reach, so with a deeper reach it might go on."}, {"member": "CoCp(CO)2", "note": "None up to 923 K in rev-vdW-DF2, r²SCAN+rVV10, optB88-vdW and RPBE. As the precursor lands, a ligand already lets go of much of its hold on the metal, so its binding includes that, and its first barriers aren't those of the whole molecule. Whether a search finds such a form is partly chance, and can make similar precursors' binding differ by over 2 eV. The precursor's carbon has no sink in the model's main runs, so any that stays shuts the face, and limits the growth by assumption. A lack of deposition by the precursor alone, or a window's upper end, is therefore no sign that it's stable. In the other limit, if its carbon can also become graphite with no barrier, which may be too easy, the precursor alone first goes on depositing at 450 °C in rev-vdW-DF2. Only bare C atoms and chains become graphite, so any other fragments can jam the face, and delay that by over 100 K. At 250 °C in RPBE, where no growth is given, Co starts to deposit within 200 more cycles, though perhaps not as the pure film. A functional was run so long at one temperature at most, so growth may start late at others too."}, {"member": "CoH(PF3)4", "note": "None up to 923 K in rev-vdW-DF2, r²SCAN+rVV10, optB88-vdW and RPBE. Any metal from the precursor by itself grows at this compound face's rates, though it would soon cover the face, so such growth may be false. "}]}, {"quantity": "the lowest temperature at which the precursor by itself goes on depositing its metal, or a carbide, nitride, oxide or phosphide of it, in K", "methods_and_checks": ["Our own mean-field simulations of thermal ALD on one face of the film, every 25 °C from 50 to 650 °C, with rate constants from plane-wave DFT: rev-vdW-DF2's structures and vibrations, and each functional's single points. Doses are 10 Pa of the precursor for 2 s and 100 Pa of each co-reactant for 10 s. optB88-vdW is close kin to rev-vdW-DF2, and RPBE has no dispersion, which can give a molecule a false barrier to landing. The model has only the film's own surface and buries free carbon only where a quantity says so, so it can miss the decomposition that ends a real window. It assumes that by-products never return, so that an uphill cycle can run, that a dose of Si or B limits itself, and that just one layer of a compound film can react in a cycle, and mixes freely. It also assumes that H and a co-reactant's own species don't crowd the precursor's, though in DFT's layers they do. Many windows rest on that, so a note gives rev-vdW-DF2's value with shared crowding where it differs. Each cycle has its own list of steps, whose choice can change a carbon-bearing precursor's growth hundreds of times, and decide whether there is any. A full layer can jam, since a step's products need their whole size in it, which can give a false lack of growth. Growth can be very sensitive to those sizes: making one residue 7% smaller cut one cycle's a hundredfold, and giving fragments that differ only in H their own sizes, in place of one, moved some onsets by over 200 K, in several functionals alike. Growth counts as the film's where it's near its composition, the precursor doesn't go on depositing with its residues, and no one foreign solid stays favoured, with over one atom a nm² of its foreign elements on the face, through all the doses (in unlimited growth, the precursor's) of the last cycle, or of most of the last ones where they swing. One usually is after some dose, so a real film may be impure. Growth doesn't count as self-limited where a longer dose of the precursor, or of a co-reactant with Al or Zn, was found to raise the deposit steeply, to several layers. All four functionals put every checked deposition from a halide, a carbonyl or RuO4 too far uphill, by about half of its enthalpy's mean size, so a lack of growth, or etching, may be false even where they agree. This model missed our pass mark against published processes (70% of each outcome right, and temperatures within 50 K, better than guessing their median and 75% in order). So did an earlier version, whose cases guided its changes. It ran at its own doses, on flat faces, and is fitted to no case, but wasn't built blind to any. Growth counted, self-limited or not, at any temperature that the paper tried, unless one foreign solid stayed favoured. The figures are rev-vdW-DF2's. Its new cases are too few for a pass. Of 6 processes that grew the metal, it grew it in 3, but all of those are just old cases with one more dose. In 6 that grew an oxide or a nitride, it grew no metal, but nothing else either. For 7 precursors, its temperatures of decomposition were a mean 219 K from the published ones (42% of the absolute temperature; +162 K with its sign), or 120 K (23%; +40 K) if their carbon can become graphite, against 85 K for guessing their median. Many of the published ones are only upper bounds, and one is disputed. On the old cases, which are no test of the changes, it grew the metal in 19 of the 24 that did (RPBE in 4, and rev-vdW-DF2 in 2 if every adsorbate crowds every other), and wrongly in 3 of the 11 that didn't. It was off by 78 K (16%; +58 K) in 18 lowest reported temperatures of growth, against 47 K for guessing, and by 267 K (50%; +255 K) in 8 of decomposition, or 126 K (24%; +37 K) with graphite, against 86 K. Temperatures outside 50 to 650 °C count as those ends, and without graphite 9 of the 15 precursors didn't decompose below 650 °C. Most of the processes that grew the metal burn the ligands of Ru, Rh or Ir, and none confirms the model's growth from a chloride, or of a silicide or an aluminide. The model also missed our pass mark on published processes for Co, Cu, Ni, Pt, W and four nitrides, with no silicide or aluminide among them. They were listed beforehand, but the model was then changed after runs on closely related cycles, and a few weren't calculated. In rev-vdW-DF2 it grew the metal in 13 of 15 that did (7 if every adsorbate crowds every other, and 4 in RPBE), though two of those were only a Cu precursor's own decomposition. The count stayed at 13 until more of nitrogen's steps were added, which made it 14, but that came after these results had been seen, so the gain is no test. It grew the metal in just 2 of 12 more that had been set aside as poorer tests. It grew a conducting nitride in 2 of 10 that did, and only from 450 °C. Of 28 that gave an oxide, another nitride or nothing, it wrongly grew the conductor in 11 (4 with that crowding), and nothing in 14. With O₂ or O₃ as the only co-reactant, all 12 processes of Co, Cu, Ni and W really gave oxides, but it gave the metal in 7. It was off by a mean 122 K (23% of the absolute temperature; +89 K with its sign) in 11 lowest reported temperatures of growth, most of all on the nitrides, against 79 K for guessing their median. In 11 temperatures of decomposition, many only bounds and none on Cu or Ni, it was off by 264 K (51%; +264 K), or 135 K (26%; +84 K) with graphite, against 66 K. Those figures count as 650 °C the 2 that didn't grow below that, and the 7 that didn't decompose (1 with graphite)."], "members": [{"member": "Co(CH2CHCH2)(CO)3", "note": "No temperature can be given in rev-vdW-DF2, r²SCAN+rVV10, optB88-vdW and RPBE. With shared crowding, 773 K. The precursor's carbon has no sink in the model's main runs, so any that stays shuts the face, and limits the growth by assumption. A lack of deposition by the precursor alone, or a window's upper end, is therefore no sign that it's stable. In the other limit, if its carbon can also become graphite with no barrier, which may be too easy, the precursor alone first goes on depositing at 475 °C in rev-vdW-DF2. Only bare C atoms and chains become graphite, so any other fragments can jam the face, and delay that by over 100 K."}, {"member": "Co(CO)3(NO)", "note": "No temperature can be given in rev-vdW-DF2, r²SCAN+rVV10, optB88-vdW and RPBE. The precursor's carbon has no sink in the model's main runs, so any that stays shuts the face, and limits the growth by assumption. A lack of deposition by the precursor alone, or a window's upper end, is therefore no sign that it's stable. In the other limit, if its carbon can also become graphite with no barrier, which may be too easy, the precursor alone still stops up to 650 °C in rev-vdW-DF2. Other residues, or fragments that don't reach bare C, can still shut the face, so that is no sign of stability either. Near or below the simulated amounts of N* and O*, DFT's layers rebuild the face or react, so their saturation is unsure, and a real face may go on reacting."}, {"member": "Co(EtCp)2", "note": "No temperature can be given in rev-vdW-DF2, r²SCAN+rVV10 and RPBE. Any metal from the precursor by itself grows at this compound face's rates, though it would soon cover the face, so such growth may be false. The precursor's carbon has no sink in the model's main runs, so any that stays shuts the face, and limits the growth by assumption. A lack of deposition by the precursor alone, or a window's upper end, is therefore no sign that it's stable. In the other limit, if its carbon can also become graphite with no barrier, which may be too easy, the precursor alone first goes on depositing at 400 °C in rev-vdW-DF2. Only bare C atoms and chains become graphite, so any other fragments can jam the face, and delay that by over 100 K."}, {"member": "Co(Me-amd)2", "note": "No temperature can be given in rev-vdW-DF2, r²SCAN+rVV10, optB88-vdW and RPBE. The precursor's carbon has no sink in the model's main runs, so any that stays shuts the face, and limits the growth by assumption. A lack of deposition by the precursor alone, or a window's upper end, is therefore no sign that it's stable. In the other limit, if its carbon can also become graphite with no barrier, which may be too easy, the precursor alone first goes on depositing at 350 °C in rev-vdW-DF2. Only bare C atoms and chains become graphite, so any other fragments can jam the face, and delay that by over 100 K. Each functional takes free Co(Me-amd)2 at its own lowest spin, with 1 unpaired electron in rev-vdW-DF2, but 3 in r²SCAN+rVV10. On the face they all began from rev-vdW-DF2's spin, so one that favours another may bind it too weakly, by up to several tenths of an eV."}, {"member": "Co(acac)2", "note": "No temperature can be given in rev-vdW-DF2, r²SCAN+rVV10, optB88-vdW and RPBE. The precursor's carbon has no sink in the model's main runs, so any that stays shuts the face, and limits the growth by assumption. A lack of deposition by the precursor alone, or a window's upper end, is therefore no sign that it's stable. In the other limit, if its carbon can also become graphite with no barrier, which may be too easy, the precursor alone still stops up to 650 °C in rev-vdW-DF2. Other residues, or fragments that don't reach bare C, can still shut the face, so that is no sign of stability either. Each functional takes free Co(acac)2 at its own lowest spin, with 1 unpaired electron in rev-vdW-DF2, but 3 in r²SCAN+rVV10. On the face they all began from rev-vdW-DF2's spin, so one that favours another may bind it too weakly, by up to several tenths of an eV. Near or below the simulated amounts of O*, DFT's layers rebuild the face or react, so their saturation is unsure, and a real face may go on reacting."}, {"member": "Co(acac)3", "note": "No temperature can be given in rev-vdW-DF2, r²SCAN+rVV10, optB88-vdW and RPBE. The precursor's carbon has no sink in the model's main runs, so any that stays shuts the face, and limits the growth by assumption. A lack of deposition by the precursor alone, or a window's upper end, is therefore no sign that it's stable. In the other limit, if its carbon can also become graphite with no barrier, which may be too easy, the precursor alone still stops up to 650 °C in rev-vdW-DF2. Other residues, or fragments that don't reach bare C, can still shut the face, so that is no sign of stability either. Near or below the simulated amounts of O*, DFT's layers rebuild the face or react, so their saturation is unsure, and a real face may go on reacting."}, {"member": "Co(iPr-amd)2", "note": "No temperature can be given in rev-vdW-DF2, r²SCAN+rVV10, optB88-vdW and RPBE. As the precursor lands, a ligand already lets go of much of its hold on the metal, so its binding includes that, and its first barriers aren't those of the whole molecule. Whether a search finds such a form is partly chance, and can make similar precursors' binding differ by over 2 eV. The precursor's carbon has no sink in the model's main runs, so any that stays shuts the face, and limits the growth by assumption. A lack of deposition by the precursor alone, or a window's upper end, is therefore no sign that it's stable. In the other limit, if its carbon can also become graphite with no barrier, which may be too easy, the precursor alone first goes on depositing at 375 °C in rev-vdW-DF2. Only bare C atoms and chains become graphite, so any other fragments can jam the face, and delay that by over 100 K. Each functional takes free Co(iPr-amd)2 at its own lowest spin, with 1 unpaired electron in rev-vdW-DF2, but 3 in r²SCAN+rVV10 and 3 in RPBE. On the face they all began from rev-vdW-DF2's spin, so one that favours another may bind it too weakly, by up to several tenths of an eV."}, {"member": "Co(iPr-dad)2", "note": "No temperature can be given in rev-vdW-DF2, r²SCAN+rVV10, optB88-vdW and RPBE. The precursor's carbon has no sink in the model's main runs, so any that stays shuts the face, and limits the growth by assumption. A lack of deposition by the precursor alone, or a window's upper end, is therefore no sign that it's stable. In the other limit, if its carbon can also become graphite with no barrier, which may be too easy, the precursor alone first goes on depositing at 500 °C in rev-vdW-DF2. Only bare C atoms and chains become graphite, so any other fragments can jam the face, and delay that by over 100 K."}, {"member": "Co(tmeda)Cl2", "note": "No temperature can be given in r²SCAN+rVV10 and RPBE. Any metal from the precursor by itself grows at this compound face's rates, though it would soon cover the face, so such growth may be false. The precursor's carbon has no sink in the model's main runs, so any that stays shuts the face, and limits the growth by assumption. A lack of deposition by the precursor alone, or a window's upper end, is therefore no sign that it's stable. In the other limit, if its carbon can also become graphite with no barrier, which may be too easy, the precursor alone first goes on depositing at 400 °C in rev-vdW-DF2. Only bare C atoms and chains become graphite, so any other fragments can jam the face, and delay that by over 100 K.", "rev-vdW-DF2": 673.0}, {"member": "Co2(CO)8", "note": "With shared crowding, 473 K. Any metal from the precursor by itself grows at this compound face's rates, though it would soon cover the face, so such growth may be false. The precursor's carbon has no sink in the model's main runs, so any that stays shuts the face, and limits the growth by assumption. A lack of deposition by the precursor alone, or a window's upper end, is therefore no sign that it's stable. In the other limit, if its carbon can also become graphite with no barrier, which may be too easy, the precursor alone first goes on depositing at 225 °C in rev-vdW-DF2. Only bare C atoms and chains become graphite, so any other fragments can jam the face, and delay that by over 100 K.", "rev-vdW-DF2": 498.0, "r²SCAN+rVV10": 448.0, "optB88-vdW": 448.0}, {"member": "CoCl2", "note": "None up to 923 K in r²SCAN+rVV10 and RPBE. For this halide the functionals may err downhill. rev-vdW-DF2's enthalpy of 1/2 [CoCl2]2(g) → Co(s) + Cl2(g) at 25 °C is 0.99 eV, 40% under ωB97M-V's 1.66 (which uses the metal's measured sublimation), and optB88-vdW's is near it. So their growth, above all by the precursor alone, may be false or begin too cold. Any metal from the precursor by itself grows at this compound face's rates, though it would soon cover the face, so such growth may be false. In rev-vdW-DF2 CoCl2's dose is over 10,000 times its vapour pressure at 50 to 225 °C, so it would probably just condense there. The model doesn't let it, so any growth there may be false.", "rev-vdW-DF2": 523.0, "optB88-vdW": 598.0}, {"member": "CoCp(CO)2", "note": "No temperature can be given in rev-vdW-DF2, r²SCAN+rVV10, optB88-vdW and RPBE. As the precursor lands, a ligand already lets go of much of its hold on the metal, so its binding includes that, and its first barriers aren't those of the whole molecule. Whether a search finds such a form is partly chance, and can make similar precursors' binding differ by over 2 eV. The precursor's carbon has no sink in the model's main runs, so any that stays shuts the face, and limits the growth by assumption. A lack of deposition by the precursor alone, or a window's upper end, is therefore no sign that it's stable. In the other limit, if its carbon can also become graphite with no barrier, which may be too easy, the precursor alone first goes on depositing at 450 °C in rev-vdW-DF2. Only bare C atoms and chains become graphite, so any other fragments can jam the face, and delay that by over 100 K."}, {"member": "CoH(PF3)4", "note": "None up to 923 K in rev-vdW-DF2, r²SCAN+rVV10 and RPBE. Any metal from the precursor by itself grows at this compound face's rates, though it would soon cover the face, so such growth may be false. ", "optB88-vdW": 923.0}]}, {"quantity": "the lowest temperature at which one dose of the precursor by itself leaves a C atom a nm² in broken ligands, in K", "methods_and_checks": ["Our own mean-field simulations of thermal ALD on one face of the film, every 25 °C from 50 to 650 °C, with rate constants from plane-wave DFT: rev-vdW-DF2's structures and vibrations, and each functional's single points. Doses are 10 Pa of the precursor for 2 s and 100 Pa of each co-reactant for 10 s. optB88-vdW is close kin to rev-vdW-DF2, and RPBE has no dispersion, which can give a molecule a false barrier to landing. The model has only the film's own surface and buries free carbon only where a quantity says so, so it can miss the decomposition that ends a real window. It assumes that by-products never return, so that an uphill cycle can run, that a dose of Si or B limits itself, and that just one layer of a compound film can react in a cycle, and mixes freely. It also assumes that H and a co-reactant's own species don't crowd the precursor's, though in DFT's layers they do. Many windows rest on that, so a note gives rev-vdW-DF2's value with shared crowding where it differs. Each cycle has its own list of steps, whose choice can change a carbon-bearing precursor's growth hundreds of times, and decide whether there is any. A full layer can jam, since a step's products need their whole size in it, which can give a false lack of growth. Growth can be very sensitive to those sizes: making one residue 7% smaller cut one cycle's a hundredfold, and giving fragments that differ only in H their own sizes, in place of one, moved some onsets by over 200 K, in several functionals alike. Growth counts as the film's where it's near its composition, the precursor doesn't go on depositing with its residues, and no one foreign solid stays favoured, with over one atom a nm² of its foreign elements on the face, through all the doses (in unlimited growth, the precursor's) of the last cycle, or of most of the last ones where they swing. One usually is after some dose, so a real film may be impure. Growth doesn't count as self-limited where a longer dose of the precursor, or of a co-reactant with Al or Zn, was found to raise the deposit steeply, to several layers. All four functionals put every checked deposition from a halide, a carbonyl or RuO4 too far uphill, by about half of its enthalpy's mean size, so a lack of growth, or etching, may be false even where they agree. This model missed our pass mark against published processes (70% of each outcome right, and temperatures within 50 K, better than guessing their median and 75% in order). So did an earlier version, whose cases guided its changes. It ran at its own doses, on flat faces, and is fitted to no case, but wasn't built blind to any. Growth counted, self-limited or not, at any temperature that the paper tried, unless one foreign solid stayed favoured. The figures are rev-vdW-DF2's. Its new cases are too few for a pass. Of 6 processes that grew the metal, it grew it in 3, but all of those are just old cases with one more dose. In 6 that grew an oxide or a nitride, it grew no metal, but nothing else either. For 7 precursors, its temperatures of decomposition were a mean 219 K from the published ones (42% of the absolute temperature; +162 K with its sign), or 120 K (23%; +40 K) if their carbon can become graphite, against 85 K for guessing their median. Many of the published ones are only upper bounds, and one is disputed. On the old cases, which are no test of the changes, it grew the metal in 19 of the 24 that did (RPBE in 4, and rev-vdW-DF2 in 2 if every adsorbate crowds every other), and wrongly in 3 of the 11 that didn't. It was off by 78 K (16%; +58 K) in 18 lowest reported temperatures of growth, against 47 K for guessing, and by 267 K (50%; +255 K) in 8 of decomposition, or 126 K (24%; +37 K) with graphite, against 86 K. Temperatures outside 50 to 650 °C count as those ends, and without graphite 9 of the 15 precursors didn't decompose below 650 °C. Most of the processes that grew the metal burn the ligands of Ru, Rh or Ir, and none confirms the model's growth from a chloride, or of a silicide or an aluminide. The model also missed our pass mark on published processes for Co, Cu, Ni, Pt, W and four nitrides, with no silicide or aluminide among them. They were listed beforehand, but the model was then changed after runs on closely related cycles, and a few weren't calculated. In rev-vdW-DF2 it grew the metal in 13 of 15 that did (7 if every adsorbate crowds every other, and 4 in RPBE), though two of those were only a Cu precursor's own decomposition. The count stayed at 13 until more of nitrogen's steps were added, which made it 14, but that came after these results had been seen, so the gain is no test. It grew the metal in just 2 of 12 more that had been set aside as poorer tests. It grew a conducting nitride in 2 of 10 that did, and only from 450 °C. Of 28 that gave an oxide, another nitride or nothing, it wrongly grew the conductor in 11 (4 with that crowding), and nothing in 14. With O₂ or O₃ as the only co-reactant, all 12 processes of Co, Cu, Ni and W really gave oxides, but it gave the metal in 7. It was off by a mean 122 K (23% of the absolute temperature; +89 K with its sign) in 11 lowest reported temperatures of growth, most of all on the nitrides, against 79 K for guessing their median. In 11 temperatures of decomposition, many only bounds and none on Cu or Ni, it was off by 264 K (51%; +264 K), or 135 K (26%; +84 K) with graphite, against 66 K. Those figures count as 650 °C the 2 that didn't grow below that, and the 7 that didn't decompose (1 with graphite)."], "members": [{"member": "Co(CH2CHCH2)(CO)3", "note": "None up to 923 K in RPBE. Perhaps lower in rev-vdW-DF2, r²SCAN+rVV10 and optB88-vdW. The precursor's carbon has no sink in the model's main runs, so any that stays shuts the face, and limits the growth by assumption. A lack of deposition by the precursor alone, or a window's upper end, is therefore no sign that it's stable. In the other limit, if its carbon can also become graphite with no barrier, which may be too easy, the precursor alone first goes on depositing at 475 °C in rev-vdW-DF2. Only bare C atoms and chains become graphite, so any other fragments can jam the face, and delay that by over 100 K."}, {"member": "Co(CO)3(NO)", "note": "None up to 923 K in rev-vdW-DF2, r²SCAN+rVV10, optB88-vdW and RPBE. The precursor's carbon has no sink in the model's main runs, so any that stays shuts the face, and limits the growth by assumption. A lack of deposition by the precursor alone, or a window's upper end, is therefore no sign that it's stable. In the other limit, if its carbon can also become graphite with no barrier, which may be too easy, the precursor alone still stops up to 650 °C in rev-vdW-DF2. Other residues, or fragments that don't reach bare C, can still shut the face, so that is no sign of stability either. Near or below the simulated amounts of N* and O*, DFT's layers rebuild the face or react, so their saturation is unsure, and a real face may go on reacting."}, {"member": "Co(EtCp)2", "note": "None up to 923 K in RPBE. Perhaps lower in rev-vdW-DF2, r²SCAN+rVV10 and optB88-vdW. Any metal from the precursor by itself grows at this compound face's rates, though it would soon cover the face, so such growth may be false. The precursor's carbon has no sink in the model's main runs, so any that stays shuts the face, and limits the growth by assumption. A lack of deposition by the precursor alone, or a window's upper end, is therefore no sign that it's stable. In the other limit, if its carbon can also become graphite with no barrier, which may be too easy, the precursor alone first goes on depositing at 400 °C in rev-vdW-DF2. Only bare C atoms and chains become graphite, so any other fragments can jam the face, and delay that by over 100 K."}, {"member": "Co(Me-amd)2", "note": "None up to 923 K in RPBE. Perhaps lower in rev-vdW-DF2, r²SCAN+rVV10 and optB88-vdW. The precursor's carbon has no sink in the model's main runs, so any that stays shuts the face, and limits the growth by assumption. A lack of deposition by the precursor alone, or a window's upper end, is therefore no sign that it's stable. In the other limit, if its carbon can also become graphite with no barrier, which may be too easy, the precursor alone first goes on depositing at 350 °C in rev-vdW-DF2. Only bare C atoms and chains become graphite, so any other fragments can jam the face, and delay that by over 100 K. Each functional takes free Co(Me-amd)2 at its own lowest spin, with 1 unpaired electron in rev-vdW-DF2, but 3 in r²SCAN+rVV10. On the face they all began from rev-vdW-DF2's spin, so one that favours another may bind it too weakly, by up to several tenths of an eV."}, {"member": "Co(acac)2", "note": "None up to 923 K in RPBE. Perhaps lower in rev-vdW-DF2, r²SCAN+rVV10 and optB88-vdW. The precursor's carbon has no sink in the model's main runs, so any that stays shuts the face, and limits the growth by assumption. A lack of deposition by the precursor alone, or a window's upper end, is therefore no sign that it's stable. In the other limit, if its carbon can also become graphite with no barrier, which may be too easy, the precursor alone still stops up to 650 °C in rev-vdW-DF2. Other residues, or fragments that don't reach bare C, can still shut the face, so that is no sign of stability either. Each functional takes free Co(acac)2 at its own lowest spin, with 1 unpaired electron in rev-vdW-DF2, but 3 in r²SCAN+rVV10. On the face they all began from rev-vdW-DF2's spin, so one that favours another may bind it too weakly, by up to several tenths of an eV. Near or below the simulated amounts of O*, DFT's layers rebuild the face or react, so their saturation is unsure, and a real face may go on reacting."}, {"member": "Co(acac)3", "note": "None up to 923 K in RPBE. Perhaps lower in rev-vdW-DF2, r²SCAN+rVV10 and optB88-vdW. The precursor's carbon has no sink in the model's main runs, so any that stays shuts the face, and limits the growth by assumption. A lack of deposition by the precursor alone, or a window's upper end, is therefore no sign that it's stable. In the other limit, if its carbon can also become graphite with no barrier, which may be too easy, the precursor alone still stops up to 650 °C in rev-vdW-DF2. Other residues, or fragments that don't reach bare C, can still shut the face, so that is no sign of stability either. Near or below the simulated amounts of O*, DFT's layers rebuild the face or react, so their saturation is unsure, and a real face may go on reacting."}, {"member": "Co(iPr-amd)2", "note": "None up to 923 K in RPBE. Perhaps lower in rev-vdW-DF2, r²SCAN+rVV10 and optB88-vdW. As the precursor lands, a ligand already lets go of much of its hold on the metal, so its binding includes that, and its first barriers aren't those of the whole molecule. Whether a search finds such a form is partly chance, and can make similar precursors' binding differ by over 2 eV. The precursor's carbon has no sink in the model's main runs, so any that stays shuts the face, and limits the growth by assumption. A lack of deposition by the precursor alone, or a window's upper end, is therefore no sign that it's stable. In the other limit, if its carbon can also become graphite with no barrier, which may be too easy, the precursor alone first goes on depositing at 375 °C in rev-vdW-DF2. Only bare C atoms and chains become graphite, so any other fragments can jam the face, and delay that by over 100 K. Each functional takes free Co(iPr-amd)2 at its own lowest spin, with 1 unpaired electron in rev-vdW-DF2, but 3 in r²SCAN+rVV10 and 3 in RPBE. On the face they all began from rev-vdW-DF2's spin, so one that favours another may bind it too weakly, by up to several tenths of an eV."}, {"member": "Co(iPr-dad)2", "note": "None up to 923 K in RPBE. Perhaps lower in rev-vdW-DF2, r²SCAN+rVV10 and optB88-vdW. The precursor's carbon has no sink in the model's main runs, so any that stays shuts the face, and limits the growth by assumption. A lack of deposition by the precursor alone, or a window's upper end, is therefore no sign that it's stable. In the other limit, if its carbon can also become graphite with no barrier, which may be too easy, the precursor alone first goes on depositing at 500 °C in rev-vdW-DF2. Only bare C atoms and chains become graphite, so any other fragments can jam the face, and delay that by over 100 K."}, {"member": "Co(tmeda)Cl2", "note": "None up to 923 K in RPBE. Perhaps lower in rev-vdW-DF2 and r²SCAN+rVV10. Any metal from the precursor by itself grows at this compound face's rates, though it would soon cover the face, so such growth may be false. The precursor's carbon has no sink in the model's main runs, so any that stays shuts the face, and limits the growth by assumption. A lack of deposition by the precursor alone, or a window's upper end, is therefore no sign that it's stable. In the other limit, if its carbon can also become graphite with no barrier, which may be too easy, the precursor alone first goes on depositing at 400 °C in rev-vdW-DF2. Only bare C atoms and chains become graphite, so any other fragments can jam the face, and delay that by over 100 K."}, {"member": "Co2(CO)8", "note": "None up to 923 K in rev-vdW-DF2, r²SCAN+rVV10, optB88-vdW and RPBE. Any metal from the precursor by itself grows at this compound face's rates, though it would soon cover the face, so such growth may be false. The precursor's carbon has no sink in the model's main runs, so any that stays shuts the face, and limits the growth by assumption. A lack of deposition by the precursor alone, or a window's upper end, is therefore no sign that it's stable. In the other limit, if its carbon can also become graphite with no barrier, which may be too easy, the precursor alone first goes on depositing at 225 °C in rev-vdW-DF2. Only bare C atoms and chains become graphite, so any other fragments can jam the face, and delay that by over 100 K."}, {"member": "CoCp(CO)2", "note": "Perhaps lower in rev-vdW-DF2, r²SCAN+rVV10, optB88-vdW and RPBE. As the precursor lands, a ligand already lets go of much of its hold on the metal, so its binding includes that, and its first barriers aren't those of the whole molecule. Whether a search finds such a form is partly chance, and can make similar precursors' binding differ by over 2 eV. The precursor's carbon has no sink in the model's main runs, so any that stays shuts the face, and limits the growth by assumption. A lack of deposition by the precursor alone, or a window's upper end, is therefore no sign that it's stable. In the other limit, if its carbon can also become graphite with no barrier, which may be too easy, the precursor alone first goes on depositing at 450 °C in rev-vdW-DF2. Only bare C atoms and chains become graphite, so any other fragments can jam the face, and delay that by over 100 K."}]}, {"quantity": "the lowest temperature at which the precursor by itself goes on depositing if its carbon can also become graphite with no barrier, in K", "methods_and_checks": ["Our own mean-field simulations of thermal ALD on one face of the film, every 25 °C from 50 to 650 °C, with rate constants from plane-wave DFT: rev-vdW-DF2's structures and vibrations, and each functional's single points. Doses are 10 Pa of the precursor for 2 s and 100 Pa of each co-reactant for 10 s. optB88-vdW is close kin to rev-vdW-DF2, and RPBE has no dispersion, which can give a molecule a false barrier to landing. The model has only the film's own surface and buries free carbon only where a quantity says so, so it can miss the decomposition that ends a real window. It assumes that by-products never return, so that an uphill cycle can run, that a dose of Si or B limits itself, and that just one layer of a compound film can react in a cycle, and mixes freely. It also assumes that H and a co-reactant's own species don't crowd the precursor's, though in DFT's layers they do. Many windows rest on that, so a note gives rev-vdW-DF2's value with shared crowding where it differs. Each cycle has its own list of steps, whose choice can change a carbon-bearing precursor's growth hundreds of times, and decide whether there is any. A full layer can jam, since a step's products need their whole size in it, which can give a false lack of growth. Growth can be very sensitive to those sizes: making one residue 7% smaller cut one cycle's a hundredfold, and giving fragments that differ only in H their own sizes, in place of one, moved some onsets by over 200 K, in several functionals alike. Growth counts as the film's where it's near its composition, the precursor doesn't go on depositing with its residues, and no one foreign solid stays favoured, with over one atom a nm² of its foreign elements on the face, through all the doses (in unlimited growth, the precursor's) of the last cycle, or of most of the last ones where they swing. One usually is after some dose, so a real film may be impure. Growth doesn't count as self-limited where a longer dose of the precursor, or of a co-reactant with Al or Zn, was found to raise the deposit steeply, to several layers. All four functionals put every checked deposition from a halide, a carbonyl or RuO4 too far uphill, by about half of its enthalpy's mean size, so a lack of growth, or etching, may be false even where they agree. This model missed our pass mark against published processes (70% of each outcome right, and temperatures within 50 K, better than guessing their median and 75% in order). So did an earlier version, whose cases guided its changes. It ran at its own doses, on flat faces, and is fitted to no case, but wasn't built blind to any. Growth counted, self-limited or not, at any temperature that the paper tried, unless one foreign solid stayed favoured. The figures are rev-vdW-DF2's. Its new cases are too few for a pass. Of 6 processes that grew the metal, it grew it in 3, but all of those are just old cases with one more dose. In 6 that grew an oxide or a nitride, it grew no metal, but nothing else either. For 7 precursors, its temperatures of decomposition were a mean 219 K from the published ones (42% of the absolute temperature; +162 K with its sign), or 120 K (23%; +40 K) if their carbon can become graphite, against 85 K for guessing their median. Many of the published ones are only upper bounds, and one is disputed. On the old cases, which are no test of the changes, it grew the metal in 19 of the 24 that did (RPBE in 4, and rev-vdW-DF2 in 2 if every adsorbate crowds every other), and wrongly in 3 of the 11 that didn't. It was off by 78 K (16%; +58 K) in 18 lowest reported temperatures of growth, against 47 K for guessing, and by 267 K (50%; +255 K) in 8 of decomposition, or 126 K (24%; +37 K) with graphite, against 86 K. Temperatures outside 50 to 650 °C count as those ends, and without graphite 9 of the 15 precursors didn't decompose below 650 °C. Most of the processes that grew the metal burn the ligands of Ru, Rh or Ir, and none confirms the model's growth from a chloride, or of a silicide or an aluminide. The model also missed our pass mark on published processes for Co, Cu, Ni, Pt, W and four nitrides, with no silicide or aluminide among them. They were listed beforehand, but the model was then changed after runs on closely related cycles, and a few weren't calculated. In rev-vdW-DF2 it grew the metal in 13 of 15 that did (7 if every adsorbate crowds every other, and 4 in RPBE), though two of those were only a Cu precursor's own decomposition. The count stayed at 13 until more of nitrogen's steps were added, which made it 14, but that came after these results had been seen, so the gain is no test. It grew the metal in just 2 of 12 more that had been set aside as poorer tests. It grew a conducting nitride in 2 of 10 that did, and only from 450 °C. Of 28 that gave an oxide, another nitride or nothing, it wrongly grew the conductor in 11 (4 with that crowding), and nothing in 14. With O₂ or O₃ as the only co-reactant, all 12 processes of Co, Cu, Ni and W really gave oxides, but it gave the metal in 7. It was off by a mean 122 K (23% of the absolute temperature; +89 K with its sign) in 11 lowest reported temperatures of growth, most of all on the nitrides, against 79 K for guessing their median. In 11 temperatures of decomposition, many only bounds and none on Cu or Ni, it was off by 264 K (51%; +264 K), or 135 K (26%; +84 K) with graphite, against 66 K. Those figures count as 650 °C the 2 that didn't grow below that, and the 7 that didn't decompose (1 with graphite)."], "members": [{"member": "Co(CH2CHCH2)(CO)3", "note": "No temperature can be given in RPBE. With shared crowding, none. The precursor's carbon has no sink in the model's main runs, so any that stays shuts the face, and limits the growth by assumption. A lack of deposition by the precursor alone, or a window's upper end, is therefore no sign that it's stable. In the other limit, if its carbon can also become graphite with no barrier, which may be too easy, the precursor alone first goes on depositing at 475 °C in rev-vdW-DF2. Only bare C atoms and chains become graphite, so any other fragments can jam the face, and delay that by over 100 K.", "rev-vdW-DF2": 748.0, "optB88-vdW": 723.0}, {"member": "Co(CO)3(NO)", "note": "No temperature can be given in rev-vdW-DF2, r²SCAN+rVV10, optB88-vdW and RPBE. The precursor's carbon has no sink in the model's main runs, so any that stays shuts the face, and limits the growth by assumption. A lack of deposition by the precursor alone, or a window's upper end, is therefore no sign that it's stable. In the other limit, if its carbon can also become graphite with no barrier, which may be too easy, the precursor alone still stops up to 650 °C in rev-vdW-DF2. Other residues, or fragments that don't reach bare C, can still shut the face, so that is no sign of stability either. Near or below the simulated amounts of N* and O*, DFT's layers rebuild the face or react, so their saturation is unsure, and a real face may go on reacting."}, {"member": "Co(EtCp)2", "note": "No temperature can be given in RPBE. With shared crowding, none. Any metal from the precursor by itself grows at this compound face's rates, though it would soon cover the face, so such growth may be false. The precursor's carbon has no sink in the model's main runs, so any that stays shuts the face, and limits the growth by assumption. A lack of deposition by the precursor alone, or a window's upper end, is therefore no sign that it's stable. In the other limit, if its carbon can also become graphite with no barrier, which may be too easy, the precursor alone first goes on depositing at 400 °C in rev-vdW-DF2. Only bare C atoms and chains become graphite, so any other fragments can jam the face, and delay that by over 100 K.", "rev-vdW-DF2": 673.0, "optB88-vdW": 698.0}, {"member": "Co(Me-amd)2", "note": "No temperature can be given in RPBE. With shared crowding, none. The precursor's carbon has no sink in the model's main runs, so any that stays shuts the face, and limits the growth by assumption. A lack of deposition by the precursor alone, or a window's upper end, is therefore no sign that it's stable. In the other limit, if its carbon can also become graphite with no barrier, which may be too easy, the precursor alone first goes on depositing at 350 °C in rev-vdW-DF2. Only bare C atoms and chains become graphite, so any other fragments can jam the face, and delay that by over 100 K. Each functional takes free Co(Me-amd)2 at its own lowest spin, with 1 unpaired electron in rev-vdW-DF2, but 3 in r²SCAN+rVV10. On the face they all began from rev-vdW-DF2's spin, so one that favours another may bind it too weakly, by up to several tenths of an eV.", "rev-vdW-DF2": 623.0, "r²SCAN+rVV10": 698.0, "optB88-vdW": 598.0}, {"member": "Co(acac)2", "note": "No temperature can be given in rev-vdW-DF2, r²SCAN+rVV10, optB88-vdW and RPBE. The precursor's carbon has no sink in the model's main runs, so any that stays shuts the face, and limits the growth by assumption. A lack of deposition by the precursor alone, or a window's upper end, is therefore no sign that it's stable. In the other limit, if its carbon can also become graphite with no barrier, which may be too easy, the precursor alone still stops up to 650 °C in rev-vdW-DF2. Other residues, or fragments that don't reach bare C, can still shut the face, so that is no sign of stability either. Each functional takes free Co(acac)2 at its own lowest spin, with 1 unpaired electron in rev-vdW-DF2, but 3 in r²SCAN+rVV10. On the face they all began from rev-vdW-DF2's spin, so one that favours another may bind it too weakly, by up to several tenths of an eV. Near or below the simulated amounts of O*, DFT's layers rebuild the face or react, so their saturation is unsure, and a real face may go on reacting."}, {"member": "Co(acac)3", "note": "No temperature can be given in rev-vdW-DF2, r²SCAN+rVV10, optB88-vdW and RPBE. The precursor's carbon has no sink in the model's main runs, so any that stays shuts the face, and limits the growth by assumption. A lack of deposition by the precursor alone, or a window's upper end, is therefore no sign that it's stable. In the other limit, if its carbon can also become graphite with no barrier, which may be too easy, the precursor alone still stops up to 650 °C in rev-vdW-DF2. Other residues, or fragments that don't reach bare C, can still shut the face, so that is no sign of stability either. Near or below the simulated amounts of O*, DFT's layers rebuild the face or react, so their saturation is unsure, and a real face may go on reacting."}, {"member": "Co(iPr-amd)2", "note": "No temperature can be given in RPBE. With shared crowding, none. As the precursor lands, a ligand already lets go of much of its hold on the metal, so its binding includes that, and its first barriers aren't those of the whole molecule. Whether a search finds such a form is partly chance, and can make similar precursors' binding differ by over 2 eV. The precursor's carbon has no sink in the model's main runs, so any that stays shuts the face, and limits the growth by assumption. A lack of deposition by the precursor alone, or a window's upper end, is therefore no sign that it's stable. In the other limit, if its carbon can also become graphite with no barrier, which may be too easy, the precursor alone first goes on depositing at 375 °C in rev-vdW-DF2. Only bare C atoms and chains become graphite, so any other fragments can jam the face, and delay that by over 100 K. Each functional takes free Co(iPr-amd)2 at its own lowest spin, with 1 unpaired electron in rev-vdW-DF2, but 3 in r²SCAN+rVV10 and 3 in RPBE. On the face they all began from rev-vdW-DF2's spin, so one that favours another may bind it too weakly, by up to several tenths of an eV.", "r²SCAN+rVV10": 698.0, "optB88-vdW": 623.0}, {"member": "Co(iPr-dad)2", "note": "No temperature can be given in RPBE. With shared crowding, none. The precursor's carbon has no sink in the model's main runs, so any that stays shuts the face, and limits the growth by assumption. A lack of deposition by the precursor alone, or a window's upper end, is therefore no sign that it's stable. In the other limit, if its carbon can also become graphite with no barrier, which may be too easy, the precursor alone first goes on depositing at 500 °C in rev-vdW-DF2. Only bare C atoms and chains become graphite, so any other fragments can jam the face, and delay that by over 100 K.", "rev-vdW-DF2": 773.0, "r²SCAN+rVV10": 848.0, "optB88-vdW": 773.0}, {"member": "Co(tmeda)Cl2", "note": "No temperature can be given in RPBE. With shared crowding, none. Any metal from the precursor by itself grows at this compound face's rates, though it would soon cover the face, so such growth may be false. The precursor's carbon has no sink in the model's main runs, so any that stays shuts the face, and limits the growth by assumption. A lack of deposition by the precursor alone, or a window's upper end, is therefore no sign that it's stable. In the other limit, if its carbon can also become graphite with no barrier, which may be too easy, the precursor alone first goes on depositing at 400 °C in rev-vdW-DF2. Only bare C atoms and chains become graphite, so any other fragments can jam the face, and delay that by over 100 K.", "rev-vdW-DF2": 673.0, "r²SCAN+rVV10": 773.0}, {"member": "Co2(CO)8", "note": "With shared crowding, 473 K. Any metal from the precursor by itself grows at this compound face's rates, though it would soon cover the face, so such growth may be false. The precursor's carbon has no sink in the model's main runs, so any that stays shuts the face, and limits the growth by assumption. A lack of deposition by the precursor alone, or a window's upper end, is therefore no sign that it's stable. In the other limit, if its carbon can also become graphite with no barrier, which may be too easy, the precursor alone first goes on depositing at 225 °C in rev-vdW-DF2. Only bare C atoms and chains become graphite, so any other fragments can jam the face, and delay that by over 100 K.", "rev-vdW-DF2": 498.0, "r²SCAN+rVV10": 448.0, "optB88-vdW": 448.0}, {"member": "CoCp(CO)2", "note": "With shared crowding, 748 K. As the precursor lands, a ligand already lets go of much of its hold on the metal, so its binding includes that, and its first barriers aren't those of the whole molecule. Whether a search finds such a form is partly chance, and can make similar precursors' binding differ by over 2 eV. The precursor's carbon has no sink in the model's main runs, so any that stays shuts the face, and limits the growth by assumption. A lack of deposition by the precursor alone, or a window's upper end, is therefore no sign that it's stable. In the other limit, if its carbon can also become graphite with no barrier, which may be too easy, the precursor alone first goes on depositing at 450 °C in rev-vdW-DF2. Only bare C atoms and chains become graphite, so any other fragments can jam the face, and delay that by over 100 K.", "rev-vdW-DF2": 723.0, "r²SCAN+rVV10": 748.0, "optB88-vdW": 748.0, "RPBE": 898.0}]}, {"quantity": "the width of the film's window of self-limited growth up to 400 °C, in K (25 for each temperature in it)", "methods_and_checks": ["Our own mean-field simulations of thermal ALD on one face of the film, every 25 °C from 50 to 650 °C, with rate constants from plane-wave DFT: rev-vdW-DF2's structures and vibrations, and each functional's single points. Doses are 10 Pa of the precursor for 2 s and 100 Pa of each co-reactant for 10 s. optB88-vdW is close kin to rev-vdW-DF2, and RPBE has no dispersion, which can give a molecule a false barrier to landing. The model has only the film's own surface and buries free carbon only where a quantity says so, so it can miss the decomposition that ends a real window. It assumes that by-products never return, so that an uphill cycle can run, that a dose of Si or B limits itself, and that just one layer of a compound film can react in a cycle, and mixes freely. It also assumes that H and a co-reactant's own species don't crowd the precursor's, though in DFT's layers they do. Many windows rest on that, so a note gives rev-vdW-DF2's value with shared crowding where it differs. Each cycle has its own list of steps, whose choice can change a carbon-bearing precursor's growth hundreds of times, and decide whether there is any. A full layer can jam, since a step's products need their whole size in it, which can give a false lack of growth. Growth can be very sensitive to those sizes: making one residue 7% smaller cut one cycle's a hundredfold, and giving fragments that differ only in H their own sizes, in place of one, moved some onsets by over 200 K, in several functionals alike. Growth counts as the film's where it's near its composition, the precursor doesn't go on depositing with its residues, and no one foreign solid stays favoured, with over one atom a nm² of its foreign elements on the face, through all the doses (in unlimited growth, the precursor's) of the last cycle, or of most of the last ones where they swing. One usually is after some dose, so a real film may be impure. Growth doesn't count as self-limited where a longer dose of the precursor, or of a co-reactant with Al or Zn, was found to raise the deposit steeply, to several layers. All four functionals put every checked deposition from a halide, a carbonyl or RuO4 too far uphill, by about half of its enthalpy's mean size, so a lack of growth, or etching, may be false even where they agree. This model missed our pass mark against published processes (70% of each outcome right, and temperatures within 50 K, better than guessing their median and 75% in order). So did an earlier version, whose cases guided its changes. It ran at its own doses, on flat faces, and is fitted to no case, but wasn't built blind to any. Growth counted, self-limited or not, at any temperature that the paper tried, unless one foreign solid stayed favoured. The figures are rev-vdW-DF2's. Its new cases are too few for a pass. Of 6 processes that grew the metal, it grew it in 3, but all of those are just old cases with one more dose. In 6 that grew an oxide or a nitride, it grew no metal, but nothing else either. For 7 precursors, its temperatures of decomposition were a mean 219 K from the published ones (42% of the absolute temperature; +162 K with its sign), or 120 K (23%; +40 K) if their carbon can become graphite, against 85 K for guessing their median. Many of the published ones are only upper bounds, and one is disputed. On the old cases, which are no test of the changes, it grew the metal in 19 of the 24 that did (RPBE in 4, and rev-vdW-DF2 in 2 if every adsorbate crowds every other), and wrongly in 3 of the 11 that didn't. It was off by 78 K (16%; +58 K) in 18 lowest reported temperatures of growth, against 47 K for guessing, and by 267 K (50%; +255 K) in 8 of decomposition, or 126 K (24%; +37 K) with graphite, against 86 K. Temperatures outside 50 to 650 °C count as those ends, and without graphite 9 of the 15 precursors didn't decompose below 650 °C. Most of the processes that grew the metal burn the ligands of Ru, Rh or Ir, and none confirms the model's growth from a chloride, or of a silicide or an aluminide. The model also missed our pass mark on published processes for Co, Cu, Ni, Pt, W and four nitrides, with no silicide or aluminide among them. They were listed beforehand, but the model was then changed after runs on closely related cycles, and a few weren't calculated. In rev-vdW-DF2 it grew the metal in 13 of 15 that did (7 if every adsorbate crowds every other, and 4 in RPBE), though two of those were only a Cu precursor's own decomposition. The count stayed at 13 until more of nitrogen's steps were added, which made it 14, but that came after these results had been seen, so the gain is no test. It grew the metal in just 2 of 12 more that had been set aside as poorer tests. It grew a conducting nitride in 2 of 10 that did, and only from 450 °C. Of 28 that gave an oxide, another nitride or nothing, it wrongly grew the conductor in 11 (4 with that crowding), and nothing in 14. With O₂ or O₃ as the only co-reactant, all 12 processes of Co, Cu, Ni and W really gave oxides, but it gave the metal in 7. It was off by a mean 122 K (23% of the absolute temperature; +89 K with its sign) in 11 lowest reported temperatures of growth, most of all on the nitrides, against 79 K for guessing their median. In 11 temperatures of decomposition, many only bounds and none on Cu or Ni, it was off by 264 K (51%; +264 K), or 135 K (26%; +84 K) with graphite, against 66 K. Those figures count as 650 °C the 2 that didn't grow below that, and the 7 that didn't decompose (1 with graphite)."], "members": [{"member": "Co(CH2CHCH2)(CO)3", "note": "The precursor's carbon has no sink in the model's main runs, so any that stays shuts the face, and limits the growth by assumption. A lack of deposition by the precursor alone, or a window's upper end, is therefore no sign that it's stable. In the other limit, if its carbon can also become graphite with no barrier, which may be too easy, the precursor alone first goes on depositing at 475 °C in rev-vdW-DF2. Only bare C atoms and chains become graphite, so any other fragments can jam the face, and delay that by over 100 K.", "rev-vdW-DF2": 0.0, "r²SCAN+rVV10": 0.0, "optB88-vdW": 0.0, "RPBE": 0.0}, {"member": "Co(CO)3(NO)", "note": "The precursor's carbon has no sink in the model's main runs, so any that stays shuts the face, and limits the growth by assumption. A lack of deposition by the precursor alone, or a window's upper end, is therefore no sign that it's stable. In the other limit, if its carbon can also become graphite with no barrier, which may be too easy, the precursor alone still stops up to 650 °C in rev-vdW-DF2. Other residues, or fragments that don't reach bare C, can still shut the face, so that is no sign of stability either. Near or below the simulated amounts of N* and O*, DFT's layers rebuild the face or react, so their saturation is unsure, and a real face may go on reacting.", "rev-vdW-DF2": 0.0, "r²SCAN+rVV10": 0.0, "optB88-vdW": 0.0, "RPBE": 0.0}, {"member": "Co(EtCp)2", "note": "Any metal from the precursor by itself grows at this compound face's rates, though it would soon cover the face, so such growth may be false. The precursor's carbon has no sink in the model's main runs, so any that stays shuts the face, and limits the growth by assumption. A lack of deposition by the precursor alone, or a window's upper end, is therefore no sign that it's stable. In the other limit, if its carbon can also become graphite with no barrier, which may be too easy, the precursor alone first goes on depositing at 400 °C in rev-vdW-DF2. Only bare C atoms and chains become graphite, so any other fragments can jam the face, and delay that by over 100 K.", "rev-vdW-DF2": 0.0, "r²SCAN+rVV10": 0.0, "optB88-vdW": 0.0, "RPBE": 0.0}, {"member": "Co(Me-amd)2", "note": "The precursor's carbon has no sink in the model's main runs, so any that stays shuts the face, and limits the growth by assumption. A lack of deposition by the precursor alone, or a window's upper end, is therefore no sign that it's stable. In the other limit, if its carbon can also become graphite with no barrier, which may be too easy, the precursor alone first goes on depositing at 350 °C in rev-vdW-DF2. Only bare C atoms and chains become graphite, so any other fragments can jam the face, and delay that by over 100 K. Each functional takes free Co(Me-amd)2 at its own lowest spin, with 1 unpaired electron in rev-vdW-DF2, but 3 in r²SCAN+rVV10. On the face they all began from rev-vdW-DF2's spin, so one that favours another may bind it too weakly, by up to several tenths of an eV.", "rev-vdW-DF2": 0.0, "r²SCAN+rVV10": 0.0, "optB88-vdW": 0.0, "RPBE": 0.0}, {"member": "Co(acac)2", "note": "The precursor's carbon has no sink in the model's main runs, so any that stays shuts the face, and limits the growth by assumption. A lack of deposition by the precursor alone, or a window's upper end, is therefore no sign that it's stable. In the other limit, if its carbon can also become graphite with no barrier, which may be too easy, the precursor alone still stops up to 650 °C in rev-vdW-DF2. Other residues, or fragments that don't reach bare C, can still shut the face, so that is no sign of stability either. Each functional takes free Co(acac)2 at its own lowest spin, with 1 unpaired electron in rev-vdW-DF2, but 3 in r²SCAN+rVV10. On the face they all began from rev-vdW-DF2's spin, so one that favours another may bind it too weakly, by up to several tenths of an eV. Near or below the simulated amounts of O*, DFT's layers rebuild the face or react, so their saturation is unsure, and a real face may go on reacting.", "rev-vdW-DF2": 0.0, "r²SCAN+rVV10": 0.0, "optB88-vdW": 0.0, "RPBE": 0.0}, {"member": "Co(acac)3", "note": "The precursor's carbon has no sink in the model's main runs, so any that stays shuts the face, and limits the growth by assumption. A lack of deposition by the precursor alone, or a window's upper end, is therefore no sign that it's stable. In the other limit, if its carbon can also become graphite with no barrier, which may be too easy, the precursor alone still stops up to 650 °C in rev-vdW-DF2. Other residues, or fragments that don't reach bare C, can still shut the face, so that is no sign of stability either. Near or below the simulated amounts of O*, DFT's layers rebuild the face or react, so their saturation is unsure, and a real face may go on reacting.", "rev-vdW-DF2": 0.0, "r²SCAN+rVV10": 0.0, "optB88-vdW": 0.0, "RPBE": 0.0}, {"member": "Co(iPr-amd)2", "note": "As the precursor lands, a ligand already lets go of much of its hold on the metal, so its binding includes that, and its first barriers aren't those of the whole molecule. Whether a search finds such a form is partly chance, and can make similar precursors' binding differ by over 2 eV. The precursor's carbon has no sink in the model's main runs, so any that stays shuts the face, and limits the growth by assumption. A lack of deposition by the precursor alone, or a window's upper end, is therefore no sign that it's stable. In the other limit, if its carbon can also become graphite with no barrier, which may be too easy, the precursor alone first goes on depositing at 375 °C in rev-vdW-DF2. Only bare C atoms and chains become graphite, so any other fragments can jam the face, and delay that by over 100 K. Each functional takes free Co(iPr-amd)2 at its own lowest spin, with 1 unpaired electron in rev-vdW-DF2, but 3 in r²SCAN+rVV10 and 3 in RPBE. On the face they all began from rev-vdW-DF2's spin, so one that favours another may bind it too weakly, by up to several tenths of an eV. At 350 °C in optB88-vdW the cycles don't settle, but swing, and their mean is given. Such swings need the model's uniform layer, and may not be real.", "rev-vdW-DF2": 0.0, "r²SCAN+rVV10": 0.0, "optB88-vdW": 0.0, "RPBE": 0.0}, {"member": "Co(iPr-dad)2", "note": "The precursor's carbon has no sink in the model's main runs, so any that stays shuts the face, and limits the growth by assumption. A lack of deposition by the precursor alone, or a window's upper end, is therefore no sign that it's stable. In the other limit, if its carbon can also become graphite with no barrier, which may be too easy, the precursor alone first goes on depositing at 500 °C in rev-vdW-DF2. Only bare C atoms and chains become graphite, so any other fragments can jam the face, and delay that by over 100 K.", "rev-vdW-DF2": 0.0, "r²SCAN+rVV10": 0.0, "optB88-vdW": 0.0, "RPBE": 0.0}, {"member": "Co(tmeda)Cl2", "note": "Any metal from the precursor by itself grows at this compound face's rates, though it would soon cover the face, so such growth may be false. The precursor's carbon has no sink in the model's main runs, so any that stays shuts the face, and limits the growth by assumption. A lack of deposition by the precursor alone, or a window's upper end, is therefore no sign that it's stable. In the other limit, if its carbon can also become graphite with no barrier, which may be too easy, the precursor alone first goes on depositing at 400 °C in rev-vdW-DF2. Only bare C atoms and chains become graphite, so any other fragments can jam the face, and delay that by over 100 K.", "rev-vdW-DF2": 0.0, "r²SCAN+rVV10": 0.0, "optB88-vdW": 0.0, "RPBE": 0.0}, {"member": "Co2(CO)8", "note": "Any metal from the precursor by itself grows at this compound face's rates, though it would soon cover the face, so such growth may be false. The precursor's carbon has no sink in the model's main runs, so any that stays shuts the face, and limits the growth by assumption. A lack of deposition by the precursor alone, or a window's upper end, is therefore no sign that it's stable. In the other limit, if its carbon can also become graphite with no barrier, which may be too easy, the precursor alone first goes on depositing at 225 °C in rev-vdW-DF2. Only bare C atoms and chains become graphite, so any other fragments can jam the face, and delay that by over 100 K.", "rev-vdW-DF2": 0.0, "r²SCAN+rVV10": 0.0, "optB88-vdW": 0.0, "RPBE": 0.0}, {"member": "CoCl2", "note": "For this halide the functionals may err downhill. rev-vdW-DF2's enthalpy of 1/2 [CoCl2]2(g) → Co(s) + Cl2(g) at 25 °C is 0.99 eV, 40% under ωB97M-V's 1.66 (which uses the metal's measured sublimation), and optB88-vdW's is near it. So their growth, above all by the precursor alone, may be false or begin too cold. Any metal from the precursor by itself grows at this compound face's rates, though it would soon cover the face, so such growth may be false. In rev-vdW-DF2 CoCl2's dose is over 10,000 times its vapour pressure at 50 to 225 °C, so it would probably just condense there. The model doesn't let it, so any growth there may be false. In rev-vdW-DF2 at 275 to 400 °C a dose converts or removes nearly all of the main solid in the one layer within reach, so with a deeper reach it might go on.", "rev-vdW-DF2": 0.0, "r²SCAN+rVV10": 0.0, "optB88-vdW": 0.0, "RPBE": 0.0}, {"member": "CoCp(CO)2", "note": "As the precursor lands, a ligand already lets go of much of its hold on the metal, so its binding includes that, and its first barriers aren't those of the whole molecule. Whether a search finds such a form is partly chance, and can make similar precursors' binding differ by over 2 eV. The precursor's carbon has no sink in the model's main runs, so any that stays shuts the face, and limits the growth by assumption. A lack of deposition by the precursor alone, or a window's upper end, is therefore no sign that it's stable. In the other limit, if its carbon can also become graphite with no barrier, which may be too easy, the precursor alone first goes on depositing at 450 °C in rev-vdW-DF2. Only bare C atoms and chains become graphite, so any other fragments can jam the face, and delay that by over 100 K. At 250 °C in RPBE, where no growth is given, Co starts to deposit within 200 more cycles, though perhaps not as the pure film. A functional was run so long at one temperature at most, so growth may start late at others too.", "rev-vdW-DF2": 0.0, "r²SCAN+rVV10": 0.0, "optB88-vdW": 0.0, "RPBE": 0.0}, {"member": "CoH(PF3)4", "note": "Any metal from the precursor by itself grows at this compound face's rates, though it would soon cover the face, so such growth may be false. ", "rev-vdW-DF2": 0.0, "r²SCAN+rVV10": 0.0, "optB88-vdW": 0.0, "RPBE": 0.0}], "agreement": {"margin": 25.0, "all methods but RPBE": {"on_each_member's_sign": {"agree": 0, "disagree": 0, "too_close_to_tell": 13}, "on_each_pair's_order": {"agree": 0, "disagree": 0, "too_close_to_tell": 78}}, "all methods": {"on_each_member's_sign": {"agree": 0, "disagree": 0, "too_close_to_tell": 13}, "on_each_pair's_order": {"agree": 0, "disagree": 0, "too_close_to_tell": 78}}, "r²SCAN+rVV10 against rev-vdW-DF2": {"on_each_member's_sign": {"agree": 0, "disagree": 0, "too_close_to_tell": 13}, "on_each_pair's_order": {"agree": 0, "disagree": 0, "too_close_to_tell": 78}, "mean_difference": 0.0, "mean_absolute_difference_as_percent_of_the_mean_size": null, "mean_absolute_difference_in_changes_between_members_as_percent_of_their_mean_size": null}, "optB88-vdW against rev-vdW-DF2": {"on_each_member's_sign": {"agree": 0, "disagree": 0, "too_close_to_tell": 13}, "on_each_pair's_order": {"agree": 0, "disagree": 0, "too_close_to_tell": 78}, "mean_difference": 0.0, "mean_absolute_difference_as_percent_of_the_mean_size": null, "mean_absolute_difference_in_changes_between_members_as_percent_of_their_mean_size": null}, "RPBE against rev-vdW-DF2": {"on_each_member's_sign": {"agree": 0, "disagree": 0, "too_close_to_tell": 13}, "on_each_pair's_order": {"agree": 0, "disagree": 0, "too_close_to_tell": 78}, "mean_difference": 0.0, "mean_absolute_difference_as_percent_of_the_mean_size": null, "mean_absolute_difference_in_changes_between_members_as_percent_of_their_mean_size": null}}}]}